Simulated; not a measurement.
{"material": "Fm-3m ScAs(100) on I-42d AgGaS₂(110)", "family": "metals on semiconductors and insulators", "design": {"substrate": "AgGaS2", "film": "ScAs", "fit": 1}, "method": "One abrupt interface between two stoichiometric slabs in vacuum, at 0 K, with the film strained to the substrate. Indices are on the axes of each space group's standard setting. Each crystal was relaxed beforehand in r²SCAN+rVV10 in VASP. The learned potential PET-MAD ranked its faces and endings, and with D3 chose the arrangement, and but for magnetic metals and some other magnets set the film's thinning and inner displacements and each slab's far face, which DFT holds as they are. r²SCAN+rVV10 in our DFT code (PAW, 480 eV, dipole correction) relaxed up to 6 Å on each side of the interface, and the same atoms of each slab alone, for up to three pairs of endings. The values are those of the pair with the highest work of separation less the cost of its two cuts, which is the potential's less what the bare slabs gain in DFT. Band edges are those of the unstrained bulk crystals in HSE06, plus any spin–orbit shift from r²SCAN in VASP, lined up by the atoms' potentials in each slab's middle, and followed to the interface along any field there.", "check_against_measurements": {"summary": "The barriers were compared with published measurements on 249 pairs, whatever face was measured and with a pair's two barriers related by its measured gap, and were 0.45 eV off for electrons and 0.53 for holes (root mean square), with the largest misses on wide gaps. Their differences between two substrates under one metal beat predicting none, though for electrons only narrowly without the gaps of over 5 eV, but those between two metals on one substrate didn't: they were 0.44 eV off against 0.38, though 70% of those measured at 0.2 eV or more had the right sign. The works were compared with those of 62 pairs, mostly from liquid drops on ceramics or glass and then raised by 28% (the median by which the solid metals' calculated surface energies exceed their liquids' measured surface tensions), and were 0.76 J/m² too high on average, most of all on nitrides, SiC and diamond, and their differences were worse than predicting none (1.04 against 0.54 J/m²). The dipole is unchecked. Where two metals' barriers were calculated to differ by 0.65 eV or more, the measured difference was typically a third of that, so a ranking of metals is the calculation's, and may not hold in real contacts. The 25 electron barriers that were calculated at 0.6 eV or less, with 1.5 eV or more for holes, were 0.5 eV too low on average. About a fifth of the library was added after this comparison: most of its magnets, ordered alloys and semimetals, every crystal of over 24 atoms, and those with Pr, Nd or a noble gas. Eleven electron barriers with those metals, seven of them Cr's, were then 0.77 eV off, or 0.43 without Cr on BN, which was 2.2 eV too low. Three more were stopped unfinished.", "properties": {"electron barrier": {"bar": "missed, with an error in a change of substrate of 0.63 eV, against a bar of 0.40 and 1.31 for predicting no change", "least_change_taken_as_resolved": "0.65 eV"}, "hole barrier": {"bar": "missed, with an error in a change of substrate of 0.80 eV, against a bar of 0.40 and 1.71 for predicting no change", "least_change_taken_as_resolved": "0.8 eV"}}, "failed": {"a barrier's change between two metals on one substrate": "an error of 0.44 eV, against a bar of 0.40 and 0.38 for predicting no change", "work of separation": "an error in a change of 1.04 J/m², against a bar of 0.45 and 0.54 for predicting no change"}}, "known_limit": "Against measurements of liquid metals on crystals with a gap, this method's works of separation did worse than predicting no change. They are those of ideal, clean faces, and can be many times the measured ones, above all on diamond, SiC and nitrides. Our DFT code often warns that a k-mesh, which is shifted off Γ, lacks the crystal's symmetry. For 107 bulk crystals with that warning, the HSE06 gaps were within 0.1 eV of VASP's. Its effect on the slabs is untested.", "warnings": ["Nothing tests how far the two crystals would react in time, or whether this interface could be grown. Other faces, endings or oxygen contents can give very different values."], "caution": "Some of these results are doubtful; see the notes after them.", "substrate": {"formula": "AgGaS2", "space_group": "I-42d", "lattice_lengths_A": [5.735, 5.735, 10.313], "face": "(110)", "cells_in_the_ending": 1, "outer_planes_before_relaxing": "AgGaS, S at 0.3 Å, AgGaS at 2.1 Å, S at 2.3 Å", "on_the_relaxed_bare_face": "each element's outermost atom lies at a depth of 0.0 Å for S, 1.0 Å for Ag and 1.0 Å for Ga", "hse06_gap_eV": 2.27, "r2scan_rvv10_gap_without_spin_orbit_coupling_eV": 1.56, "spin_orbit_coupling_included": true, "bare_ionisation_energy_eV": 6.52, "bare_electron_affinity_eV": 4.25}, "film": {"formula": "ScAs", "space_group": "Fm-3m", "lattice_lengths_A": [5.47, 5.47, 5.47], "face": "(100)", "cells_in_the_ending": 1, "outer_planes_before_relaxing": "ScAs, ScAs at 2.7 Å", "on_the_relaxed_bare_face": "each element's outermost atom lies at a depth of 0.0 Å for As and 0.2 Å for Sc", "note": "The lattice lengths are the unstrained crystal's, and the bare levels the strained film's.", "bare_work_function_eV": 4.33}, "fit": "8 cells of ScAs(100) on 3 of AgGaS₂(110), with [01-1] along [1-10], in 125.5 Å² and 212 atoms; the film is strained by +4.8% and +0.0% in the plane and −0.8% along its normal", "values": {"electron_barrier_eV": 0.9, "hole_barrier_eV": 1.37, "work_of_separation_J_per_m2": 0.97, "shortest_distance_across_A": 2.45, "interface_dipole_eV": -0.82}, "standard_errors": {}, "definitions": {"electron_barrier_eV": "The substrate's conduction edge less the Fermi level.", "hole_barrier_eV": "The Fermi level less the substrate's valence edge.", "work_of_separation_J_per_m2": "The energy to part the interface into two relaxed slabs, with the film still strained.", "shortest_distance_across_A": "The shortest distance between an atom of the substrate and one of the film.", "interface_dipole_eV": "How far joining raises the film's levels against the substrate's, from where a common vacuum level puts them."}, "search": ["the learned potential PET-MAD, with D3's dispersion, relaxed 32 placings, and has a work of separation of 1.09 J/m² for this one", "AgGaS₂ ends, before relaxing and in one cell of its face, in AgGaS, S at 0.3 Å, AgGaS at 2.1 Å, S at 2.3 Å", "ScAs ends, before relaxing and in one cell of its face, in ScAs, ScAs at 2.7 Å"], "other_endings": [], "bonding": "shortest distance across 2.45 Å (As–Ga, the film's atom first); contacts within 1.17 times their covalent radii and 0.7 Å of both atoms' shortest: As–Ga 2.4 per nm² at 2.45–2.54 Å, Sc–S 4.8 per nm² at 2.48–2.81 Å, As–Ag 2.4 per nm² at 2.56–2.58 Å, Sc–Ag 1.6 per nm² at 3.11–3.13 Å", "structure": {"cell_A": [[5.013, 6.375, 0.0], [-14.667, 6.375, 0.0], [0.0, 0.0, 48.0]], "symbols": "S Ag Ga S S Ag Ga S S Ag Ga S S Ag Ga S S Ag Ga S S Ag Ga S S Ag Ga S S Ag Ga S S Ag Ga S S Ag Ga S S Ag Ga S S Ag Ga S S Ag Ga S S Ag Ga S S Ag Ga S S Ag Ga S S Ag Ga S S Ag Ga S S Ag Ga S S Ag Ga S S Ag Ga S S Ag Ga S S Ag Ga S S Ag Ga S S Ag Ga S S Ag Ga S S Ag Ga S S Ag Ga S S Ag Ga S S Ag Ga S S Ag Ga S S Ag Ga S S Ag Ga S Sc As Sc As Sc As Sc As Sc As Sc As Sc As Sc As Sc As Sc As Sc As Sc As Sc As Sc As Sc As Sc As Sc As Sc As Sc As Sc As Sc As Sc As Sc As Sc As Sc As Sc As Sc As Sc As Sc As Sc As Sc As Sc As Sc As Sc As Sc As Sc As Sc As Sc As Sc As Sc As", "substrate_atoms": 132, "positions_from_the_learned_potential_A": [[-10.27, 5.71, 6.92], [-5.84, 9.91, 7.89], [-8.57, 6.54, 7.95], [-8.06, 8.69, 7.58], [-8.67, 11.9, 9.34], [-4.6, 6.26, 9.23], [-8.9, 9.62, 9.46], [-4.47, 8.81, 9.69], [-7.79, 8.91, 11.35], [-8.13, 6.39, 11.53], [-5.61, 9.56, 11.51], [-10.49, 5.46, 11.62], [-4.68, 8.64, 13.38], [-8.88, 9.56, 13.53], [-4.83, 6.38, 13.53], [-8.55, 12.07, 13.68], [-10.28, 5.7, 15.4], [-5.6, 9.56, 15.56], [-8.11, 6.38, 15.56], [-7.96, 8.64, 15.71], [-8.74, 11.83, 17.43], [-4.83, 6.38, 17.59], [-8.88, 9.56, 17.59], [-4.49, 8.89, 17.74], [-7.77, 8.89, 19.46], [-8.11, 6.38, 19.61], [-5.6, 9.56, 19.61], [-10.47, 5.46, 19.77], [-4.68, 8.64, 21.49], [-8.88, 9.56, 21.64], [-4.83, 6.38, 21.64], [-8.55, 12.07, 21.79], [-10.33, 5.75, 23.57], [-5.72, 9.6, 23.61], [-8.15, 6.41, 23.65], [-8.07, 8.69, 23.93], [-8.71, 11.86, 25.72], [-4.85, 6.4, 25.37], [-8.83, 9.56, 25.93], [-4.42, 8.83, 25.7], [-7.4, 8.67, 27.56], [-7.69, 6.12, 27.87], [-5.22, 9.45, 27.73], [-10.12, 5.32, 27.74], [2.85, 5.71, 6.92], [2.27, 3.53, 7.89], [4.55, 6.54, 7.95], [0.04, 2.32, 7.58], [-0.56, 5.52, 9.34], [-11.16, 6.26, 9.23], [-0.79, 3.25, 9.46], [-11.03, 8.81, 9.69], [0.32, 2.53, 11.35], [-0.02, 0.02, 11.53], [2.5, 3.18, 11.51], [2.63, 5.46, 11.62], [-11.24, 8.64, 13.38], [-0.77, 3.19, 13.53], [-11.39, 6.38, 13.53], [-0.44, 5.7, 13.68], [2.84, 5.7, 15.4], [2.51, 3.19, 15.56], [0.0, 0.0, 15.56], [0.14, 2.27, 15.71], [-0.63, 5.46, 17.43], [-11.39, 6.38, 17.59], [-0.77, 3.19, 17.59], [-11.05, 8.89, 17.74], [0.33, 2.51, 19.46], [0.0, 0.0, 19.61], [2.51, 3.19, 19.61], [2.65, 5.46, 19.77], [-11.24, 8.64, 21.49], [-0.77, 3.19, 21.64], [-11.39, 6.38, 21.64], [-0.44, 5.7, 21.79], [2.92, 5.57, 23.45], [-11.99, 9.37, 23.92], [-9.61, 12.72, 23.73], [0.21, 2.26, 23.84], [-0.66, 5.54, 25.48], [-11.36, 6.47, 25.84], [-0.82, 3.28, 25.6], [-11.04, 8.96, 26.31], [0.15, 2.75, 27.57], [4.89, 6.42, 27.81], [2.22, 3.73, 27.79], [2.28, 5.95, 27.63], [-3.71, 5.71, 6.92], [-4.29, 3.53, 7.89], [-2.01, 6.54, 7.95], [-1.5, 8.69, 7.58], [-7.12, 5.52, 9.34], [1.96, 6.26, 9.23], [-7.35, 3.25, 9.46], [-2.92, 2.44, 9.69], [-1.23, 8.91, 11.35], [-1.57, 6.39, 11.53], [-4.06, 3.18, 11.51], [-3.93, 5.46, 11.62], [-3.14, 2.27, 13.38], [-7.33, 3.19, 13.53], [1.73, 6.38, 13.53], [-7.0, 5.7, 13.68], [-3.72, 5.7, 15.4], [-4.05, 3.19, 15.56], [-1.55, 6.38, 15.56], [-1.4, 8.64, 15.71], [-7.19, 5.46, 17.43], [1.73, 6.38, 17.59], [-7.33, 3.19, 17.59], [-2.95, 2.51, 17.74], [-1.21, 8.89, 19.46], [-1.55, 6.38, 19.61], [-4.05, 3.19, 19.61], [-3.91, 5.46, 19.77], [-3.14, 2.27, 21.49], [-2.32, 9.56, 21.64], [1.73, 6.38, 21.64], [-7.0, 5.7, 21.79], [-3.66, 5.58, 23.39], [-4.04, 3.07, 23.67], [-1.57, 6.4, 23.61], [-1.38, 8.65, 23.75], [-7.15, 5.45, 25.45], [1.63, 6.6, 25.25], [-7.33, 3.2, 25.59], [-2.96, 2.62, 25.86], [-1.17, 8.94, 27.47], [-1.57, 6.33, 27.71], [-4.05, 3.44, 27.69], [-4.05, 5.68, 27.62], [-10.0, 10.53, 40.9], [-0.61, 0.57, 41.08], [-0.61, 0.57, 38.31], [-10.0, 10.53, 38.29], [-10.0, 10.52, 35.59], [-0.61, 0.56, 35.59], [-0.62, 0.57, 32.93], [-10.01, 10.52, 32.98], [-9.91, 10.54, 30.4], [-0.53, 0.53, 30.29], [-12.51, 7.34, 40.9], [1.89, 3.76, 41.08], [1.9, 3.76, 38.31], [-12.51, 7.34, 38.29], [-12.5, 7.34, 35.59], [1.9, 3.75, 35.59], [1.89, 3.77, 32.93], [-12.5, 7.34, 32.96], [-12.48, 7.23, 30.37], [2.01, 3.63, 30.23], [1.62, 6.55, 40.9], [-3.65, 2.96, 41.08], [-3.65, 2.96, 38.31], [1.63, 6.54, 38.29], [1.63, 6.54, 35.59], [-3.65, 2.95, 35.59], [-3.67, 2.97, 32.86], [1.63, 6.56, 32.85], [1.7, 6.44, 30.07], [-3.56, 2.86, 30.0], [-0.88, 3.36, 40.9], [-1.15, 6.15, 41.08], [-1.14, 6.15, 38.31], [-0.88, 3.36, 38.29], [-0.88, 3.35, 35.59], [-1.14, 6.14, 35.59], [-1.16, 6.15, 32.87], [-0.89, 3.35, 32.84], [-0.78, 3.32, 30.12], [-1.06, 6.09, 30.19], [-1.42, 8.94, 40.9], [-6.69, 5.35, 41.08], [-6.69, 5.35, 38.31], [-1.41, 8.93, 38.29], [-1.41, 8.93, 35.59], [-6.69, 5.35, 35.59], [-6.7, 5.35, 32.85], [-1.43, 8.93, 32.8], [-1.48, 8.94, 30.07], [-6.71, 5.35, 30.14], [-3.92, 5.75, 40.9], [-4.19, 8.54, 41.08], [-4.18, 8.54, 38.31], [-3.92, 5.75, 38.29], [-3.92, 5.74, 35.59], [-4.18, 8.53, 35.59], [-4.22, 8.56, 32.85], [-3.92, 5.76, 32.83], [-3.9, 5.77, 30.07], [-4.27, 8.58, 29.9], [-9.47, 4.95, 40.9], [-9.73, 7.74, 41.08], [-9.73, 7.74, 38.31], [-9.47, 4.95, 38.29], [-9.46, 4.95, 35.59], [-9.73, 7.74, 35.59], [-9.71, 7.71, 32.92], [-9.46, 4.93, 32.9], [-9.52, 5.08, 30.15], [-9.81, 7.82, 30.24], [-6.96, 8.14, 40.9], [-7.23, 10.93, 41.08], [-7.22, 10.93, 38.31], [-6.96, 8.14, 38.29], [-6.96, 8.13, 35.59], [-7.22, 10.92, 35.59], [-7.2, 10.9, 32.94], [-6.94, 8.13, 32.88], [-7.13, 8.18, 30.17], [-7.29, 10.94, 30.29]], "relaxed_positions_A": [[-10.27, 5.71, 6.92], [-5.84, 9.91, 7.89], [-8.57, 6.54, 7.95], [-8.06, 8.69, 7.58], [-8.67, 11.9, 9.34], [-4.6, 6.26, 9.23], [-8.9, 9.62, 9.46], [-4.47, 8.81, 9.69], [-7.79, 8.91, 11.35], [-8.13, 6.39, 11.53], [-5.61, 9.56, 11.51], [-10.49, 5.46, 11.62], [-4.68, 8.64, 13.38], [-8.88, 9.56, 13.53], [-4.83, 6.38, 13.53], [-8.55, 12.07, 13.68], [-10.28, 5.7, 15.4], [-5.6, 9.56, 15.56], [-8.11, 6.38, 15.56], [-7.96, 8.64, 15.71], [-8.74, 11.83, 17.43], [-4.83, 6.38, 17.59], [-8.88, 9.56, 17.59], [-4.49, 8.89, 17.74], [-7.77, 8.89, 19.46], [-8.11, 6.38, 19.61], [-5.6, 9.56, 19.61], [-10.47, 5.46, 19.77], [-4.68, 8.64, 21.49], [-8.88, 9.56, 21.64], [-4.83, 6.38, 21.64], [-8.55, 12.07, 21.79], [-10.33, 5.74, 23.56], [-5.74, 9.6, 23.62], [-8.15, 6.4, 23.66], [-8.08, 8.68, 23.92], [-8.7, 11.85, 25.7], [-4.88, 6.42, 25.37], [-8.83, 9.55, 25.93], [-4.42, 8.84, 25.69], [-7.41, 8.67, 27.56], [-7.71, 6.12, 27.9], [-5.23, 9.47, 27.71], [-10.14, 5.33, 27.75], [2.85, 5.71, 6.92], [2.27, 3.53, 7.89], [4.55, 6.54, 7.95], [0.04, 2.32, 7.58], [-0.56, 5.52, 9.34], [-11.16, 6.26, 9.23], [-0.79, 3.25, 9.46], [-11.03, 8.81, 9.69], [0.32, 2.53, 11.35], [-0.02, 0.02, 11.53], [2.5, 3.18, 11.51], [2.63, 5.46, 11.62], [-11.24, 8.64, 13.38], [-0.77, 3.19, 13.53], [-11.39, 6.38, 13.53], [-0.44, 5.7, 13.68], [2.84, 5.7, 15.4], [2.51, 3.19, 15.56], [0.0, 0.0, 15.56], [0.14, 2.27, 15.71], [-0.63, 5.46, 17.43], [-11.39, 6.38, 17.59], [-0.77, 3.19, 17.59], [-11.05, 8.89, 17.74], [0.33, 2.51, 19.46], [0.0, 0.0, 19.61], [2.51, 3.19, 19.61], [2.65, 5.46, 19.77], [-11.24, 8.64, 21.49], [-0.77, 3.19, 21.64], [-11.39, 6.38, 21.64], [-0.44, 5.7, 21.79], [2.93, 5.56, 23.44], [-12.0, 9.38, 23.93], [-9.61, 12.72, 23.73], [0.2, 2.26, 23.83], [-0.65, 5.54, 25.49], [-11.37, 6.47, 25.84], [-0.83, 3.27, 25.6], [-11.03, 8.96, 26.29], [0.17, 2.73, 27.55], [4.91, 6.4, 27.79], [2.22, 3.74, 27.78], [2.3, 5.95, 27.62], [-3.71, 5.71, 6.92], [-4.29, 3.53, 7.89], [-2.01, 6.54, 7.95], [-1.5, 8.69, 7.58], [-7.12, 5.52, 9.34], [1.96, 6.26, 9.23], [-7.35, 3.25, 9.46], [-2.92, 2.44, 9.69], [-1.23, 8.91, 11.35], [-1.57, 6.39, 11.53], [-4.06, 3.18, 11.51], [-3.93, 5.46, 11.62], [-3.14, 2.27, 13.38], [-7.33, 3.19, 13.53], [1.73, 6.38, 13.53], [-7.0, 5.7, 13.68], [-3.72, 5.7, 15.4], [-4.05, 3.19, 15.56], [-1.55, 6.38, 15.56], [-1.4, 8.64, 15.71], [-7.19, 5.46, 17.43], [1.73, 6.38, 17.59], [-7.33, 3.19, 17.59], [-2.95, 2.51, 17.74], [-1.21, 8.89, 19.46], [-1.55, 6.38, 19.61], [-4.05, 3.19, 19.61], [-3.91, 5.46, 19.77], [-3.14, 2.27, 21.49], [-2.32, 9.56, 21.64], [1.73, 6.38, 21.64], [-7.0, 5.7, 21.79], [-3.66, 5.6, 23.4], [-4.04, 3.1, 23.67], [-1.57, 6.4, 23.62], [-1.38, 8.65, 23.75], [-7.17, 5.46, 25.47], [1.64, 6.58, 25.26], [-7.32, 3.2, 25.59], [-2.96, 2.61, 25.85], [-1.16, 8.92, 27.45], [-1.59, 6.34, 27.69], [-4.05, 3.44, 27.68], [-4.05, 5.67, 27.62], [-10.0, 10.53, 40.93], [-0.61, 0.57, 41.11], [-0.61, 0.57, 38.34], [-10.0, 10.53, 38.31], [-10.0, 10.53, 35.62], [-0.61, 0.56, 35.62], [-0.62, 0.57, 32.95], [-10.01, 10.52, 32.99], [-9.91, 10.54, 30.41], [-0.53, 0.52, 30.29], [-12.51, 7.35, 40.93], [1.89, 3.76, 41.11], [1.89, 3.76, 38.34], [-12.51, 7.34, 38.31], [-12.51, 7.34, 35.62], [1.89, 3.75, 35.62], [1.91, 3.76, 32.96], [-12.5, 7.34, 32.98], [-12.48, 7.22, 30.39], [2.02, 3.63, 30.24], [1.62, 6.55, 40.93], [-3.65, 2.96, 41.11], [-3.65, 2.96, 38.34], [1.62, 6.54, 38.31], [1.63, 6.54, 35.62], [-3.65, 2.96, 35.62], [-3.66, 2.96, 32.88], [1.63, 6.55, 32.87], [1.71, 6.44, 30.1], [-3.56, 2.86, 30.01], [-0.88, 3.36, 40.93], [-1.15, 6.15, 41.11], [-1.15, 6.15, 38.34], [-0.88, 3.36, 38.31], [-0.88, 3.35, 35.62], [-1.15, 6.14, 35.62], [-1.15, 6.15, 32.87], [-0.88, 3.35, 32.86], [-0.77, 3.31, 30.14], [-1.06, 6.09, 30.18], [-1.42, 8.94, 40.93], [-6.69, 5.35, 41.11], [-6.69, 5.35, 38.34], [-1.42, 8.93, 38.31], [-1.41, 8.93, 35.62], [-6.69, 5.35, 35.62], [-6.7, 5.35, 32.85], [-1.43, 8.93, 32.83], [-1.45, 8.93, 30.08], [-6.71, 5.35, 30.15], [-3.92, 5.75, 40.93], [-4.19, 8.54, 41.11], [-4.19, 8.54, 38.34], [-3.92, 5.75, 38.31], [-3.92, 5.74, 35.62], [-4.19, 8.53, 35.62], [-4.22, 8.55, 32.88], [-3.93, 5.75, 32.86], [-3.89, 5.76, 30.09], [-4.26, 8.58, 29.89], [-9.47, 4.96, 40.93], [-9.73, 7.74, 41.11], [-9.73, 7.74, 38.34], [-9.47, 4.95, 38.31], [-9.47, 4.95, 35.62], [-9.73, 7.74, 35.62], [-9.72, 7.72, 32.94], [-9.46, 4.93, 32.92], [-9.53, 5.07, 30.19], [-9.8, 7.81, 30.25], [-6.96, 8.14, 40.93], [-7.23, 10.93, 41.11], [-7.23, 10.93, 38.34], [-6.96, 8.14, 38.31], [-6.96, 8.14, 35.62], [-7.23, 10.92, 35.62], [-7.2, 10.91, 32.95], [-6.94, 8.13, 32.91], [-7.12, 8.17, 30.2], [-7.29, 10.93, 30.3]], "largest_force_eV_per_A": 0.033}, "notes_on_the_results": {"warnings": ["ScAs has few states at its Fermi level, which its faces, strain or doping can therefore move, and it's calculated without spin–orbit coupling."]}, "run_times": ["structure search with the learned potential PET-MAD and D3 (212 atoms): 308 s on 16 vCPUs (AMD EPYC).", "r²SCAN+rVV10 potentials and edges of a bulk crystal in our DFT code (8 atoms): 6 s on 16 vCPUs (AMD EPYC).", "HSE06 band edges of a bulk crystal in our DFT code (8 atoms): 11 s on 16 vCPUs (AMD EPYC).", "r²SCAN+rVV10 relaxation of a slab in our DFT code, 3 runs (80 to 212 atoms): 52 to 590 s each on 16 vCPUs (AMD EPYC).", "r²SCAN+rVV10 single point of a slab in our DFT code (212 atoms): 679 s on 60 vCPUs (Intel Xeon).", "r²SCAN+rVV10 single point of a slab in our DFT code, 2 runs (80 to 132 atoms): 106 to 258 s each on 16 vCPUs (AMD EPYC)."]}